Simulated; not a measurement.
{"property": "local vibrational modes of a defect", "host": "wurtzite GaN", "formula": "GaN", "defect": "Mn on a site of Ga paired with an interstitial N", "symbol": "Mn_Ga–N_i", "charge": "-1", "space_group_of_the_host": "P6_3mc", "series": ["Local modes of an interstitial N paired with another defect, in wurtzite GaN", "Local modes of Mn_Ga–N_i in wurtzite GaN, by charge", "Local modes of Mn_Ga–N_i(-1) across hosts"], "method": "Every value is calculated by DFT, and not measured, in the plane-wave PAW program VASP 6.6.1, and is in the meta-GGA r²SCAN unless it's under another method's name. The cell has 72 sites, on the lattice of r²SCAN in our DFT code, with one mean-value k-point, a cutoff of 500 eV and the PAW files Ga_d_GW, Mn_pv and N_GW_new. Its charge has a uniform background, and its forces no correction for that. Each run began with a rough one in PBEsol, from neutral atoms, whose mismatch in charge can set off a BRMIX warning there. The form and spin that it starts from were the lowest at this charge in HSE06, in a search of many sites, shapes and spins in our DFT code, on an earlier build, in which this charge is stable for some Fermi levels. That leaves out states whose carrier spreads into the host's bands. Such a search misses a lower form in about 4% of cases. r²SCAN relaxed that start, and moved the light atom (N#1) by ±0.02 Å along three axes. The other force constants began as the perfect supercell's in r²SCAN, with guessed springs for new bonds. Those that a local mode needs were then calculated, by further moves along it, until at least 95% of it lay along calculated moves. That analysis is by our own code. To compare methods, the screened hybrid HSE06 and the GGAs PBEsol and RPBE were each set to relax the defect in that cell, and to move it there along the highest of those modes, up to three (only the highest of a degenerate set), allowing for a small change in their shape. All keep that one lattice. Each method's own would change its values. There is no dispersion term, spin–orbit coupling, temperature or zero-point expansion of the lattice.", "lab_check": "For modes of heavier atoms, r²SCAN passed a check against 45 measured lines in semiconductors, with none in an oxide. It found no mode for one. Its harmonic values of the rest were 2.0% off on average and 9% at worst, and its changes between defects in one host were 8% off, with the right sign in 269 of the 270 that were over 3%. HSE06 was about 2% off, and PBEsol and RPBE 3 to 4% too low. Over both H and heavier atoms, 45 isotope shifts were 4.6% off. Most of the measured lines were read in abstracts, reviews and tables, and no mode in a gap of the host's bands was among them.", "known_error": "In 95 defects in oxides, nitrides and other crystals with wide gaps, a cell of about twice this size changed local modes by 0.5% on average and 2.6% at most, but for one that relaxed otherwise. A 2×2×2 k-mesh changed those of about 120 defects by 0.2% on average and 3% at most. Harder PAW files at 950 eV changed 115 defects' modes by 0.5% on average and 7% at most. Moving every atom changed three defects' by at most 0.2%. A mode near a band's edge can count as local in one cell and not in another, and one can be missed if it's weakly localised, above all in a gap, or if it lies mostly on a displaced neighbour. Under 1,000 cm⁻¹ HSE06's values, which come from its forces, are now and then rough. ", "definitions": "A local mode here lies outside the perfect crystal's phonon bands (over 1% above their top, or in a gap and 2.5% clear of them), and has at least 30% of its kinetic energy on the light atoms and their neighbours. The defect's other atoms may have modes of their own, which are given apart, and only where they were calculated and lie over 2% above the bands. The point group is that of the atoms within about 3 Å of the defect, to 0.05 Å. Modes that it makes degenerate are given as one, at their mean, since the cell's shape and its k-points can split them, and can lower the point group too. Wavenumbers are harmonic unless they're called anharmonic, and are for each element's commonest isotope. Whether a mode shows in infrared absorption or Raman scattering isn't calculated. A light atom's force constants and own wavenumbers are with every other atom held, along its three principal axes, and aren't lines of a spectrum. Its quartiles are those of the wavenumbers among which its kinetic energy along that axis is shared once all atoms move. Inside the host's bands these are rough, since they rest mostly on the perfect crystal's force constants, and are no sharp lines. A small v is a vacancy.", "structure_in_r²SCAN": {"shape": "One Mn lies on a 4-fold site of Ga, with 5 N at 1.91 to 2.10 Å. One N lies 0.79 Å from a 4-fold site of N, with 1 N at 1.43 Å, 2 Ga at 1.85 to 2.04 Å and 1 Mn at 1.91 Å. Those two atoms are 1.91 Å apart. Of the host's other atoms, these have drawn apart: N–Ga from 1.95 to 2.92 Å.", "point_group": "Cs", "atoms_Å": {"N#1": "0.000 0.000 0.000", "N#2": "1.425 -0.020 0.011", "Ga#3": "-1.100 1.195 0.899", "Mn#4": "0.696 -1.638 0.714", "Ga#5": "0.694 0.177 -1.881", "N#6": "4.040 0.221 0.201"}, "largest_force_left_eV/Å": 0.005}, "electrons_in_r²SCAN": {"net_spin_μB": 4, "moments_in_the_atoms'_spheres_μB": {"N#1": -0.07, "N#2": -0.07, "Mn#4": 3.68}, "least_gap_within_one_spin_at_the_k_point_eV": 2.24, "energies_of_other_net_spins_above_it_unrelaxed_eV": {"2 μB": 1.22, "6 μB": 2.49}}, "top_of_the_host's_phonon_bands_in_r²SCAN": "742 cm⁻¹, from the force constants of a perfect cell of 156 sites. Those lack the long-range field of the longest longitudinal optical waves, which may lie higher, or in a gap. Without that field a gap among the optical bands can also close, and a mode in it then isn't listed.", "local_modes": [{"r²SCAN_wavenumber_cm⁻¹": 1113, "degeneracy": 1, "lies": "50% above the host's phonon bands", "motion": "It mainly stretches N#2–N#1.", "shares_of_its_kinetic_energy": {"N#2": 0.49, "N#1": 0.48}, "moves_for_a_longest_of_1": {"N#1": "-0.95 0.28 0.10", "N#2": "0.96 0.27 0.12", "Mn#4": "0.00 -0.06 0.03", "N#6": "-0.07 0.00 -0.01"}, "changes_of_bonds_with_those_moves": {"N#1–N#2": 1.9, "N#1–Ga#3": -0.83, "N#1–Mn#4": 0.61, "N#1–Ga#5": 0.42}, "direction_of_N#1's_move": "84° from the c axis", "isotopes_in_r²SCAN": [{"change": "¹⁵N in place of ¹⁴N at N#1", "wavenumber_cm⁻¹": 1095, "shift_cm⁻¹": -17.7}, {"change": "¹⁵N in place of ¹⁴N at N#2", "wavenumber_cm⁻¹": 1095, "shift_cm⁻¹": -17.9}], "by_method_cm⁻¹": {"r²SCAN": 1113, "HSE06": 1182, "PBEsol": 1100, "RPBE": 1082}, "methods'_range_as_%_of_their_mean": 8.9}, {"r²SCAN_wavenumber_cm⁻¹": 786, "degeneracy": 1, "lies": "6% above the host's phonon bands, but so near them that the longest longitudinal optical waves, which the cell lacks, may reach it", "shares_of_its_kinetic_energy": {"N#2": 0.37, "N#1": 0.36, "N#6": 0.07}, "moves_for_a_longest_of_1": {"N#1": "0.58 -0.74 -0.31", "N#2": "0.56 0.78 0.27", "Ga#3": "-0.05 0.07 0.06", "Mn#4": "-0.06 -0.01 0.00", "N#6": "-0.39 -0.11 -0.09"}, "changes_of_bonds_with_those_moves": {"N#1–Ga#3": 1.07, "N#1–Mn#4": -0.74, "N#1–Ga#5": -0.43}, "direction_of_N#1's_move": "72° from the c axis", "isotopes_in_r²SCAN": [{"change": "¹⁵N in place of ¹⁴N at N#1", "wavenumber_cm⁻¹": 776, "shift_cm⁻¹": -9.5}, {"change": "¹⁵N in place of ¹⁴N at N#2", "wavenumber_cm⁻¹": 776, "shift_cm⁻¹": -9.6}], "by_method_cm⁻¹": {"r²SCAN": 786, "HSE06": 789, "PBEsol": 760, "RPBE": 765}, "methods'_range_as_%_of_their_mean": 3.8}, {"r²SCAN_wavenumber_cm⁻¹": 436, "degeneracy": 1, "lies": "in the gap between the host's phonon bands, from 342 to 538 cm⁻¹", "shares_of_its_kinetic_energy": {"N#2": 0.41, "N#1": 0.35, "Mn#4": 0.05}, "moves_for_a_longest_of_1": {"N#1": "-0.46 0.09 -0.79", "N#2": "-0.49 -0.04 0.87", "Ga#3": "0.03 0.04 0.07", "Mn#4": "0.18 0.02 -0.01", "Ga#5": "0.09 -0.01 0.01", "N#6": "-0.11 -0.01 0.00"}, "changes_of_bonds_with_those_moves": {"N#1–Mn#4": 0.59, "N#1–Ga#5": -0.56}, "direction_of_N#1's_move": "31° from the c axis", "isotopes_in_r²SCAN": [{"change": "¹⁵N in place of ¹⁴N at N#1", "wavenumber_cm⁻¹": 431, "shift_cm⁻¹": -5.4}, {"change": "¹⁵N in place of ¹⁴N at N#2", "wavenumber_cm⁻¹": 430, "shift_cm⁻¹": -6.4}], "by_method_cm⁻¹": {"r²SCAN": 436, "HSE06": 437, "PBEsol": 411, "RPBE": 419}, "methods'_range_as_%_of_their_mean": 6.1}], "light_atoms_in_r²SCAN": [{"atom": "N#1", "neighbours_Å": {"N#2": 1.425, "Ga#3": 1.857, "Mn#4": 1.918, "Ga#5": 2.012}, "principal_axes": [{"axis": "-0.88 0.46 0.15", "force_constant_eV/Å²": 41.3, "own_wavenumber_cm⁻¹": 896, "quartiles_cm⁻¹": [790, 790, 1110]}, {"axis": "0.43 0.59 0.68", "force_constant_eV/Å²": 15.0, "own_wavenumber_cm⁻¹": 539, "quartiles_cm⁻¹": [440, 540, 580]}, {"axis": "-0.22 -0.66 0.71", "force_constant_eV/Å²": 11.7, "own_wavenumber_cm⁻¹": 476, "quartiles_cm⁻¹": [300, 440, 590]}]}], "bonds_by_method_Å": {"N#1–N#2": {"r²SCAN": 1.425, "HSE06": 1.405, "PBEsol": 1.422, "RPBE": 1.435}}, "host_crystal": {"primitive_cell_Å": ["3.1839 0.0000 0.0000", "-1.5920 2.7574 0.0000", "0.0000 0.0000 5.1846"], "supercell_matrices": {"72 sites": [[-2, 1, 1], [2, -1, 1], [3, 3, 1]]}}, "run_times": ["r²SCAN relaxation, force constants and local modes, in VASP, in the small cell (73 atoms): 11,681 s on 16 vCPUs (AMD EPYC).", "HSE06 relaxation and displacements, in VASP, in the small cell (73 atoms): 15,248 s on 32 vCPUs (Intel Xeon).", "PBEsol relaxation and displacements, in VASP, in the small cell (73 atoms): 1,225 s on 16 vCPUs (Intel Xeon).", "RPBE relaxation and displacements, in VASP, in the small cell (73 atoms): 1,345 s on 16 vCPUs (Intel Xeon).", "r²SCAN single point at another spin, in VASP, in the small cell, 2 runs (73 atoms): 267 to 286 s each on 16 vCPUs (AMD EPYC, Intel Xeon)."]}